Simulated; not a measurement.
{"series": "Wet etching by H₂O₂ with HCl, as an oxidant, with 3 further water molecules: SiH–SiH₃, with SiH₃ or OSiH₃ on the centre", "what_changes": "the number of OSiH₃ groups on the centre", "about": "These values are gathered from the members' own records, and the series may have further members that aren't given here. A pair of members is compared in the methods that have both. The methods disagree on it if two put it in opposite orders, each by more than any stated margin, and it's otherwise too close to tell if one is within that margin. Signs are counted likewise. A percentage is null where the mean size is within the margin. Agreement between methods doesn't show that they're right.", "quantities": [{"quantity": "the free-energy barrier at 25 °C, in kJ/mol, as the largest rise from the separate reactants, their complex or an intermediate", "methods_and_checks": ["Each cluster is a free molecule, whose name gives the bond that breaks after a dash, or as atoms 1 and 2 of its SMILES, and one step's rate isn't a film's etch rate. The functionals' values are def2-TZVPD single points by PySCF 2.15.1, in SMD water unless another continuum is named, on B3LYP-D4's structures, which a learned potential proposed, and with B3LYP-D4's vibrations. Any CCSD(T) is Psi4 1.11's DLPNO, with MP2's correction to the basis limit and ωB97M-V's solvation. The separate reactants are the cluster alone, and the etchant with its waters, each at 1 mol/L but for water, which is pure. Every method's barrier is along the path whose top is the lowest found by ωB97M-V, though it may start from a minimum beside that path, and every method's highest free energy is on that same path, which needn't be the lowest by the other methods. These calculations missed their check against measurements. ωB97M-V's barriers are 13 kJ/mol (17%) off on average for molecules in water, and order 49 of 53 clearly different pairs rightly, but its differences are about as far off as the measured ones are large. Against films' etch rates it's 27 kJ/mol (30%) off for Si, Ge and their compounds, and 44 (54%) too low for metals' oxides. It orders only 24 of 35 clear pairs of films rightly, and wrongly makes nitride faster than silica in dilute HF, and Ge slower than Si in H₂O₂.", "In our oxidations by peroxides, ωB97M-V is on average 14 kJ/mol (about 12% of the barrier) above CCSD(T) at 100 highest saddles whose O–O is over 1.7 Å, by up to 49, but on average level with it at 292 shorter ones. So a barrier with a long O–O is probably too high, and its choice between two mechanisms with unlike O–O lengths is unreliable.", "The products' complex is the lowest oxidised form that was found, which may lie further steps beyond the last saddle.", "The etchant's parts start together, and the cost of bringing them together from a dilute bath is left out."], "members": [{"member": "SiH(SiH₃)₂–SiH₃", "note": "Oxidation in one step. Its zero leaves out the coming together of Cl⁻, H₃O⁺ and H₂O₂ from a dilute bath, whose free energy is +42 kJ/mol by ωB97M-V at 1 mol/L, from three waters round each. Its record lists a doubt.", "ωB97M-V": 142.0, "PBE0-D3(BJ)": 128.1, "r²SCAN-D4": 96.0, "LC-ωPBE-D3(BJ)": 162.4, "ωB97M-V in C-PCM": 154.1}, {"member": "SiH(OSiH₃)(SiH₃)–SiH₃", "note": "Oxidation in one step. Its zero leaves out the coming together of Cl⁻, H₃O⁺ and H₂O₂ from a dilute bath, whose free energy is +42 kJ/mol by ωB97M-V at 1 mol/L, from three waters round each.", "ωB97M-V": 113.2, "PBE0-D3(BJ)": 107.1, "r²SCAN-D4": 80.8, "LC-ωPBE-D3(BJ)": 129.1, "ωB97M-V in C-PCM": 119.1}, {"member": "SiH(OSiH₃)₂–SiH₃", "note": "Oxidation in one step. Its zero leaves out the coming together of Cl⁻, H₃O⁺ and H₂O₂ from a dilute bath, whose free energy is +42 kJ/mol by ωB97M-V at 1 mol/L, from three waters round each.", "ωB97M-V": 117.2, "PBE0-D3(BJ)": 108.0, "r²SCAN-D4": 78.3, "LC-ωPBE-D3(BJ)": 131.2, "ωB97M-V in C-PCM": 121.4}], "agreement": {"margin": 4.0, "all methods": {"on_each_member's_sign": {"agree": 3, "disagree": 0}, "on_each_pair's_order": {"agree": 2, "disagree": 0, "too_close_to_tell": 1}}, "PBE0-D3(BJ) against ωB97M-V": {"on_each_member's_sign": {"agree": 3, "disagree": 0}, "on_each_pair's_order": {"agree": 2, "disagree": 0, "too_close_to_tell": 1}, "mean_difference": -9.73, "mean_absolute_difference_as_percent_of_the_mean_size": 7.8, "mean_absolute_difference_in_changes_between_members_as_percent_of_their_mean_size": 27.1}, "r²SCAN-D4 against ωB97M-V": {"on_each_member's_sign": {"agree": 3, "disagree": 0}, "on_each_pair's_order": {"agree": 2, "disagree": 0, "too_close_to_tell": 1}, "mean_difference": -39.1, "mean_absolute_difference_as_percent_of_the_mean_size": 31.5, "mean_absolute_difference_in_changes_between_members_as_percent_of_their_mean_size": 47.2}, "LC-ωPBE-D3(BJ) against ωB97M-V": {"on_each_member's_sign": {"agree": 3, "disagree": 0}, "on_each_pair's_order": {"agree": 2, "disagree": 0, "too_close_to_tell": 1}, "mean_difference": 16.8, "mean_absolute_difference_as_percent_of_the_mean_size": 13.5, "mean_absolute_difference_in_changes_between_members_as_percent_of_their_mean_size": 22.2}, "ωB97M-V in C-PCM against ωB97M-V": {"on_each_member's_sign": {"agree": 3, "disagree": 0}, "on_each_pair's_order": {"agree": 2, "disagree": 0, "too_close_to_tell": 1}, "mean_difference": 7.4, "mean_absolute_difference_as_percent_of_the_mean_size": 6.0, "mean_absolute_difference_in_changes_between_members_as_percent_of_their_mean_size": 27.4}}}, {"quantity": "the path's highest free energy above the separate reactants at 25 °C, in kJ/mol", "methods_and_checks": ["Each cluster is a free molecule, whose name gives the bond that breaks after a dash, or as atoms 1 and 2 of its SMILES, and one step's rate isn't a film's etch rate. The functionals' values are def2-TZVPD single points by PySCF 2.15.1, in SMD water unless another continuum is named, on B3LYP-D4's structures, which a learned potential proposed, and with B3LYP-D4's vibrations. Any CCSD(T) is Psi4 1.11's DLPNO, with MP2's correction to the basis limit and ωB97M-V's solvation. The separate reactants are the cluster alone, and the etchant with its waters, each at 1 mol/L but for water, which is pure. Every method's barrier is along the path whose top is the lowest found by ωB97M-V, though it may start from a minimum beside that path, and every method's highest free energy is on that same path, which needn't be the lowest by the other methods. These calculations missed their check against measurements. ωB97M-V's barriers are 13 kJ/mol (17%) off on average for molecules in water, and order 49 of 53 clearly different pairs rightly, but its differences are about as far off as the measured ones are large. Against films' etch rates it's 27 kJ/mol (30%) off for Si, Ge and their compounds, and 44 (54%) too low for metals' oxides. It orders only 24 of 35 clear pairs of films rightly, and wrongly makes nitride faster than silica in dilute HF, and Ge slower than Si in H₂O₂.", "In our oxidations by peroxides, ωB97M-V is on average 14 kJ/mol (about 12% of the barrier) above CCSD(T) at 100 highest saddles whose O–O is over 1.7 Å, by up to 49, but on average level with it at 292 shorter ones. So a barrier with a long O–O is probably too high, and its choice between two mechanisms with unlike O–O lengths is unreliable.", "The products' complex is the lowest oxidised form that was found, which may lie further steps beyond the last saddle.", "The etchant's parts start together, and the cost of bringing them together from a dilute bath is left out."], "members": [{"member": "SiH(SiH₃)₂–SiH₃", "ωB97M-V": 142.0, "PBE0-D3(BJ)": 128.1, "r²SCAN-D4": 96.0, "LC-ωPBE-D3(BJ)": 162.4, "ωB97M-V in C-PCM": 154.1}, {"member": "SiH(OSiH₃)(SiH₃)–SiH₃", "ωB97M-V": 113.2, "PBE0-D3(BJ)": 107.1, "r²SCAN-D4": 80.8, "LC-ωPBE-D3(BJ)": 129.1, "ωB97M-V in C-PCM": 119.1}, {"member": "SiH(OSiH₃)₂–SiH₃", "ωB97M-V": 117.2, "PBE0-D3(BJ)": 108.0, "r²SCAN-D4": 78.3, "LC-ωPBE-D3(BJ)": 131.2, "ωB97M-V in C-PCM": 121.4}], "agreement": {"margin": 4.0, "all methods": {"on_each_member's_sign": {"agree": 3, "disagree": 0}, "on_each_pair's_order": {"agree": 2, "disagree": 0, "too_close_to_tell": 1}}, "PBE0-D3(BJ) against ωB97M-V": {"on_each_member's_sign": {"agree": 3, "disagree": 0}, "on_each_pair's_order": {"agree": 2, "disagree": 0, "too_close_to_tell": 1}, "mean_difference": -9.73, "mean_absolute_difference_as_percent_of_the_mean_size": 7.8, "mean_absolute_difference_in_changes_between_members_as_percent_of_their_mean_size": 27.1}, "r²SCAN-D4 against ωB97M-V": {"on_each_member's_sign": {"agree": 3, "disagree": 0}, "on_each_pair's_order": {"agree": 2, "disagree": 0, "too_close_to_tell": 1}, "mean_difference": -39.1, "mean_absolute_difference_as_percent_of_the_mean_size": 31.5, "mean_absolute_difference_in_changes_between_members_as_percent_of_their_mean_size": 47.2}, "LC-ωPBE-D3(BJ) against ωB97M-V": {"on_each_member's_sign": {"agree": 3, "disagree": 0}, "on_each_pair's_order": {"agree": 2, "disagree": 0, "too_close_to_tell": 1}, "mean_difference": 16.8, "mean_absolute_difference_as_percent_of_the_mean_size": 13.5, "mean_absolute_difference_in_changes_between_members_as_percent_of_their_mean_size": 22.2}, "ωB97M-V in C-PCM against ωB97M-V": {"on_each_member's_sign": {"agree": 3, "disagree": 0}, "on_each_pair's_order": {"agree": 2, "disagree": 0, "too_close_to_tell": 1}, "mean_difference": 7.4, "mean_absolute_difference_as_percent_of_the_mean_size": 6.0, "mean_absolute_difference_in_changes_between_members_as_percent_of_their_mean_size": 27.4}}}]}